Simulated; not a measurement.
{"property": "migration barrier, by several methods", "host": "GaP", "host_structure": "zinc-blende", "defect": "interstitial H", "charge": 1, "unpaired_electrons": 0, "definition": "The highest point of the lowest path that was found on which the guest can travel without end in at least one direction, counted from the defect's lowest form (a form is a relaxed local minimum), at a fixed charge and spin. As for diffusion in equilibrium, the path needn't pass through that form, though a guest that starts there has to get out of it first. The guest may take a host atom's site while that atom stays beside it (within 3.3 Å for the lowest form, unless the path has a lower one, and about 4.7 Å on the way, or 0.3 Å more in the larger cell). It leaves out the energy to form the defect, and any trapping at others. That path is r²SCAN's, for travel in all three dimensions. A rough first look in r²SCAN tried the charges +1 and −1. This one was taken as the lowest of those over part of the gap. It needn't be the stable one at a given Fermi level.", "in_every_method": "The structures are r²SCAN's, in fixed supercells on the host's r²SCAN lattice, and the other methods' values are at those. A method shares the doubts of those that it builds on. There is no zero-point, thermal or spin–orbit term, and the two functionals have no added dispersion term. The values are for supercells with no spin polarisation, and a state with opposite moments on two parts of the defect can be lower. A charged cell has a uniform background, and no correction, which would nearly cancel in a barrier.", "check_against_measurements": "The measured barriers were of guests and vacancies, mostly in silicon, all under 2.1 eV, and none of a halogen. RPA+ and CCSD(T) came no nearer than r²SCAN. The search can miss a lower form or path, which no later method would mend, and a measured barrier can include trapping or be along a harder direction.", "methods": [{"method": "r²SCAN", "program": "dft", "how": "Plane-wave PAW DFT, on the host's r²SCAN lattice, with the supercell fixed and all atoms free. Forms were relaxed from many starts and joined by climbing-image elastic bands, in r²SCAN at 420 eV, in 64 sites with 2×2×2 k-points. The search then went on from its low forms and hops in 216 sites with one mean-value k-point. In all it took 73 relaxations and 32 bands in r²SCAN. r²SCAN's barrier is from single points on the deciding structures, at 520 eV with 2×2×2 k-points. Those runs were made earlier, and aren't among the times below.", "known_error": "It missed 20 measured barriers in covalent semiconductors by 0.11 eV on average (at worst 0.75 too low).", "barrier_eV": 0.77}, {"method": "HSE06", "program": "dft", "how": "r²SCAN's value, plus the change from r²SCAN to HSE06 in self-consistent single points, in 64 sites at 520 eV with 2×2×2 k-points.", "known_error": "It missed 20 measured barriers in covalent semiconductors by 0.14 eV on average (at worst 0.76 too low).", "barrier_eV": 0.8}, {"method": "RPA+ on r²SCAN's orbitals", "program": "dft", "how": "r²SCAN's value, plus the change from r²SCAN to exact exchange with random-phase correlation and a local short-range correction, evaluated once on r²SCAN's orbitals. That is for the whole cell of 64 sites at 500 eV, without the cores' correlation, at the one k-point (½, ½, 0).", "known_error": "It missed 19 measured barriers in covalent semiconductors by 0.11 eV on average (at worst 0.78 too low). Another k-point moved its change by up to 0.24 eV in a test with a small gap, and by 0.03 or less in four others.", "barrier_eV": 0.8, "each_run_with_its_scf": ["18.2 minutes on 32 vCPUs, with 18 GiB", "13.6 minutes on 32 vCPUs, with 18 GiB"]}, {"method": "RPA+ on HSE06's orbitals", "program": "dft", "how": "HSE06's value, plus the change from HSE06 to exact exchange with random-phase correlation and a local short-range correction, evaluated once on HSE06's orbitals. That is for the whole cell of 64 sites at 500 eV, without the cores' correlation, at the one k-point (½, ½, 0).", "known_error": "It missed 20 measured barriers in covalent semiconductors by 0.11 eV on average (at worst 0.77 too low). Other k-points moved its change by up to 0.05 eV in five hops in Si and Ge.", "barrier_eV": 0.82, "each_run_with_its_scf": ["18.4 minutes on 32 vCPUs, with 23 GiB", "18.2 minutes on 32 vCPUs, with 23 GiB"]}, {"method": "CCSD(T) embedded in RPA+", "program": "dft", "how": "The value in RPA+ on HSE06's orbitals, plus the change when coupled cluster with singles, doubles and perturbative triples replaces it for 26 electrons on and around 1 H, 2 P and 1 Ga, in the same cell and at the same k-point. It keeps about 8 to 11 virtual natural orbitals for each occupied one, with an MP2 correction for more. The rest of the crystal stays in RPA+.", "known_error": "It missed 20 measured barriers in covalent semiconductors by 0.11 eV on average (at worst 0.73 too low). A larger region or more virtual orbitals moved it by up to 0.03 eV in five simple closed-shell hops.", "barrier_eV": 0.82, "each_run_with_its_scf_and_rpa": ["34.0 minutes on 32 vCPUs, with 26 GiB", "30.9 minutes on 32 vCPUs, with 25 GiB"]}], "warnings_in_those_runs": {"correlation_precision": "With these settings, the correlated method runs partly below double precision."}, "structures": {"about": "r²SCAN's places in the smaller cell, in Å, of the atoms near the change, at the minimum and then at the saddle, where like atoms are paired by nearness. The saddle needn't lie beside the minimum, so the arrows needn't show a single hop, and an atom's periodic image may be nearer to the guest than the place that is shown. A star marks CCSD(T)'s region.", "unit_cell_ang": [[5.451, 0.0, 0.0], [0.0, 5.451, 0.0], [0.0, 0.0, 5.451]], "supercell_ang": [[0.0, 0.0, 10.902], [10.902, 0.0, 0.0], [0.0, 10.902, 0.0]], "atoms": ["H* 0.00 0.00 0.00 → 0.74 0.73 -0.75", "P* -0.82 0.81 0.83 → -0.56 0.64 0.56", "Ga* 1.08 -1.09 -1.07 → 0.75 -1.06 -0.74", "P* 2.16 0.63 -2.15 → 2.04 0.64 -2.04", "Ga -2.06 2.04 -0.77 → -2.00 1.99 -0.77", "Ga 0.78 2.04 2.06 → 0.78 1.99 2.00", "Ga -2.05 -0.79 2.06 → -1.98 -0.79 1.98", "Ga 0.73 1.97 -3.49 → 0.71 1.99 -3.48", "Ga 3.49 1.97 -0.72 → 3.48 1.99 -0.71", "P -0.64 -2.17 -2.15 → -0.68 -2.18 -2.16", "P 2.15 -2.17 0.64 → 2.16 -2.18 0.68", "P -0.62 3.33 -2.11 → -0.63 3.36 -2.11", "P 2.11 3.33 0.62 → 2.12 3.36 0.63"]}, "run_times": ["r²SCAN single point, in the DFT code, 2 runs (65 atoms): 21 s each on 16 vCPUs (AMD EPYC).", "HSE06 single point, in the DFT code, 2 runs (65 atoms): 100 to 115 s each on 16 vCPUs (AMD EPYC).", "RPA+ single point on r²SCAN's orbitals, in the DFT code, 2 runs (65 atoms): 814 to 1,092 s each on 32 vCPUs (AMD EPYC).", "RPA+ single point on HSE06's orbitals, in the DFT code, 2 runs (65 atoms): 1,097 to 1,104 s each on 32 vCPUs (AMD EPYC).", "CCSD(T) within RPA+ single point on HSE06's orbitals, in the DFT code, 2 runs (65 atoms): 1,857 to 2,045 s each on 32 vCPUs (AMD EPYC)."]}